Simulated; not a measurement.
{"material": "P-6m2 InSe(0001) on F-43m CdS(111)A", "family": "junctions of semiconductors and insulators", "design": {"substrate": "CdS F-43m", "film": "InSe P-6m2", "fit": 1}, "method": "One abrupt interface between two stoichiometric slabs in vacuum, at 0 K, with the film strained to the substrate. Indices are on the axes of each space group's standard setting. Each crystal was relaxed beforehand in r²SCAN+rVV10 in VASP. The learned potential PET-MAD ranked its faces and endings, and with D3 chose the arrangement, and but for magnetic metals and some other magnets set the film's thinning and inner displacements and each slab's far face, which DFT holds as they are. r²SCAN+rVV10 in our DFT code (PAW, 480 eV, dipole correction) relaxed up to 6 Å on each side of the interface, and the same atoms of each slab alone, for up to three pairs of endings. The values are those of the pair with the highest work of separation less the cost of its two cuts, which is the potential's less what the bare slabs gain in DFT. Band edges are those of the unstrained bulk crystals in HSE06, plus any spin–orbit shift from r²SCAN in VASP, lined up by the atoms' potentials in each slab's middle, and followed to the interface along any field there.", "check_against_measurements": {"summary": "The valence offsets were compared with published measurements on 103 pairs, whatever face was measured, and the conduction offsets on 40, many of them derived from measured gaps. They were 0.91 and 0.93 eV off (root mean square). Half of the valence offsets were within 0.38 eV, but 19 missed by over 1 eV, and the worst by 3.9 eV. Sorted afterwards, those with a face that is said to be made neutral by a partly filled plane, or with a warning of a field, did no better than predicting no change, and those with a gap of over 6 eV were about 1.2 eV off. The work and the dipole are unchecked. About a fifth of the library was added after this comparison: most of its magnets, ordered alloys and semimetals, every crystal of over 24 atoms, and those with Pr, Nd or a noble gas.", "properties": {"valence offset": {"bar": "missed, with a mean error in a change of 0.92 eV, against a bar of 0.35 and 1.76 for predicting no change", "least_change_taken_as_resolved": "0.95 eV"}, "conduction offset": {"bar": "missed, with a mean error in a change of 0.70 eV, against a bar of 0.35 and 1.42 for predicting no change", "least_change_taken_as_resolved": "0.95 eV"}}}, "known_limit": "Our DFT code often warns that a k-mesh, which is shifted off Γ, lacks the crystal's symmetry. For 107 bulk crystals with that warning, the HSE06 gaps were within 0.1 eV of VASP's. Its effect on the slabs is untested.", "warnings": ["Nothing tests how far the two crystals would react in time, or whether this interface could be grown. Other faces, endings or oxygen contents can give very different values."], "caution": "Some of these results are doubtful; see the notes after them.", "substrate": {"formula": "CdS", "space_group": "F-43m", "lattice_lengths_A": [5.862, 5.862, 5.862], "face": "(111)A", "cells_in_the_ending": 4, "outer_planes_before_relaxing": "Cd₃, S₄ at 0.8 Å", "on_the_relaxed_bare_face": "each element's outermost atom lies at a depth of 0.0 Å for Cd and 0.1 Å for S", "hse06_gap_eV": 2.11, "r2scan_rvv10_gap_without_spin_orbit_coupling_eV": 1.5, "spin_orbit_coupling_included": true, "bare_ionisation_energy_eV": 5.9, "bare_electron_affinity_eV": 3.79}, "film": {"formula": "InSe", "space_group": "P-6m2", "lattice_lengths_A": [4.026, 4.026, 16.891], "face": "(0001)", "cells_in_the_ending": 1, "outer_planes_before_relaxing": "Se, In at 1.3 Å", "on_the_relaxed_bare_face": "each element's outermost atom lies at a depth of 0.0 Å for Se and 1.2 Å for In", "note": "The lattice lengths are the unstrained crystal's, and the bare levels the strained film's.", "hse06_gap_eV": 1.1, "r2scan_rvv10_gap_without_spin_orbit_coupling_eV": 0.79, "spin_orbit_coupling_included": true, "bare_ionisation_energy_eV": 5.71, "bare_electron_affinity_eV": 4.61}, "fit": "4 cells of InSe(0001) on 4 of CdS(111)A, with [11-20] along [10-1], in 59.5 Å² and 120 atoms; the film is strained by +3.0% and +3.0% in the plane and −2.0% along its normal", "values": {"valence_offset_eV": -0.19, "conduction_offset_eV": -1.2, "work_of_separation_J_per_m2": 0.37, "shortest_distance_across_A": 3.03, "interface_dipole_eV": -0.38, "alignment": "staggered (type II), with the lower conduction edge in InSe and the higher valence edge in CdS"}, "standard_errors": {}, "definitions": {"valence_offset_eV": "The film's valence edge less the substrate's.", "conduction_offset_eV": "The film's conduction edge less the substrate's.", "work_of_separation_J_per_m2": "The energy to part the interface into two relaxed slabs, with the film still strained.", "shortest_distance_across_A": "The shortest distance between an atom of the substrate and one of the film.", "interface_dipole_eV": "How far joining raises the film's levels against the substrate's, from where a common vacuum level puts them."}, "search": ["the learned potential PET-MAD, with D3's dispersion, relaxed 32 placings of 2 pairs of endings, and has a work of separation of 0.41 J/m² for this one", "CdS(111)A is made neutral by a partly filled outer plane, and ends, before relaxing and in 4 cells of its face, in Cd₃, S₄ at 0.8 Å", "InSe ends, before relaxing and in one cell of its face, in Se, In at 1.3 Å"], "other_endings": ["in the same DFT with CdS ending in S, Cd₄ at 2.5 Å, which ranks 0.38 J/m² behind: valence offset +1.44 eV, conduction offset +0.43 eV, dipole +0.51 eV and work of separation 0.10 J/m², with a bare ionisation energy of 6.64 eV for CdS and Se–S nearest across (its joined cell's furthest atom, of Se, moved 1.98 Å; less sure, for a rearranged joined cell and a rearranged bare slab)"], "bonding": "shortest distance across 3.03 Å (Se–Cd, the film's atom first); contacts within 1.17 times their covalent radii and 0.7 Å of both atoms' shortest: Se–Cd 5.0 per nm² at 3.03–3.04 Å", "structure": {"cell_A": [[8.29, 0.0, 0.0], [-4.145, 7.179, 0.0], [0.0, 0.0, 69.12]], "symbols": "Cd S S S S Cd Cd Cd Cd S S S S Cd Cd Cd Cd S S S S Cd Cd Cd Cd S S S S Cd Cd Cd Cd S S S S Cd Cd Cd Cd S S S S Cd Cd Cd Cd S S S S Cd Cd Cd Se In In Se Se In In Se Se In In Se Se In In Se Se In In Se Se In In Se Se In In Se Se In In Se Se In In Se Se In In Se Se In In Se Se In In Se Se In In Se Se In In Se Se In In Se Se In In Se", "substrate_atoms": 56, "positions_from_the_learned_potential_A": [[2.06, 1.18, 7.3], [2.07, 5.98, 8.11], [4.05, 2.34, 8.26], [-2.07, 6.07, 8.28], [0.08, 2.34, 8.28], [3.97, 7.08, 9.22], [6.21, 3.58, 8.91], [0.17, 7.08, 9.22], [2.07, 3.78, 9.21], [4.14, 7.18, 11.73], [6.22, 3.59, 11.52], [0.0, 7.18, 11.73], [2.07, 3.59, 11.72], [2.07, 1.2, 12.51], [-0.0, 4.79, 12.51], [6.22, 1.2, 12.51], [4.15, 4.79, 12.51], [2.07, 1.2, 15.05], [-0.0, 4.79, 15.05], [6.22, 1.2, 15.05], [4.15, 4.79, 15.05], [4.15, 2.39, 15.89], [2.07, 5.98, 15.89], [-0.0, 2.39, 15.89], [-2.07, 5.98, 15.89], [4.15, 2.39, 18.43], [2.07, 5.98, 18.43], [-0.0, 2.39, 18.43], [-2.07, 5.98, 18.43], [-2.07, 3.59, 19.28], [-0.0, 0.0, 19.28], [2.07, 3.59, 19.28], [4.15, 0.0, 19.28], [-2.07, 3.59, 21.81], [-0.0, 0.0, 21.81], [2.07, 3.59, 21.81], [4.15, 0.0, 21.81], [0.0, 4.79, 22.66], [2.07, 1.2, 22.66], [4.15, 4.79, 22.66], [6.22, 1.2, 22.66], [0.0, 4.79, 25.21], [2.07, 1.19, 25.17], [4.15, 4.79, 25.17], [6.22, 1.2, 25.17], [2.09, 5.99, 26.07], [4.15, 2.39, 25.98], [-2.09, 5.99, 26.07], [0.0, 2.37, 26.08], [2.25, 6.1, 28.59], [4.15, 2.4, 28.53], [-2.25, 6.09, 28.59], [0.01, 2.19, 28.59], [-1.94, 3.67, 28.85], [0.0, 7.04, 28.84], [1.95, 3.67, 28.84], [4.16, 2.42, 61.82], [6.23, 1.22, 60.62], [6.22, 1.21, 57.82], [4.15, 2.41, 56.62], [4.15, 0.01, 53.54], [4.15, 2.41, 52.34], [4.15, 2.41, 49.54], [4.15, 0.01, 48.34], [4.15, 2.41, 45.26], [6.22, 1.21, 44.06], [6.22, 1.21, 41.26], [4.15, 2.41, 40.06], [4.15, 0.01, 36.98], [4.15, 2.41, 35.8], [4.16, 2.41, 33.0], [4.15, 0.01, 31.83], [0.01, 2.42, 61.82], [2.08, 1.22, 60.62], [2.08, 1.21, 57.82], [0.01, 2.41, 56.62], [0.0, 0.01, 53.54], [0.0, 2.41, 52.34], [0.01, 2.41, 49.54], [0.01, 0.01, 48.34], [0.01, 2.41, 45.26], [2.08, 1.21, 44.06], [2.08, 1.21, 41.26], [0.01, 2.41, 40.06], [0.0, 0.01, 36.98], [0.01, 2.4, 35.78], [0.01, 2.34, 32.98], [0.01, 0.02, 31.67], [2.08, 6.01, 61.82], [4.16, 4.81, 60.62], [4.15, 4.8, 57.82], [2.08, 6.0, 56.62], [2.08, 3.6, 53.54], [2.08, 6.0, 52.34], [2.08, 6.0, 49.54], [2.08, 3.6, 48.34], [2.08, 6.0, 45.26], [4.15, 4.8, 44.06], [4.15, 4.8, 41.26], [2.08, 6.0, 40.06], [2.08, 3.6, 36.98], [2.08, 6.0, 35.78], [2.14, 6.04, 32.98], [2.08, 3.61, 31.82], [-2.06, 6.01, 61.82], [0.01, 4.81, 60.62], [0.01, 4.8, 57.82], [-2.07, 6.0, 56.62], [-2.07, 3.6, 53.54], [-2.07, 6.0, 52.34], [-2.07, 6.0, 49.54], [-2.07, 3.6, 48.34], [-2.07, 6.0, 45.26], [0.01, 4.8, 44.06], [0.01, 4.8, 41.26], [-2.07, 6.0, 40.06], [-2.07, 3.6, 36.98], [-2.07, 6.0, 35.78], [-2.12, 6.04, 32.98], [-2.05, 3.61, 31.83]], "relaxed_positions_A": [[2.06, 1.18, 7.3], [2.07, 5.98, 8.11], [4.05, 2.34, 8.26], [-2.07, 6.07, 8.28], [0.08, 2.34, 8.28], [3.97, 7.08, 9.22], [6.21, 3.58, 8.91], [0.17, 7.08, 9.22], [2.07, 3.78, 9.21], [4.14, 7.18, 11.73], [6.22, 3.59, 11.52], [0.0, 7.18, 11.73], [2.07, 3.59, 11.72], [2.07, 1.2, 12.51], [0.0, 4.79, 12.51], [6.22, 1.2, 12.51], [4.15, 4.79, 12.51], [2.07, 1.2, 15.05], [0.0, 4.79, 15.05], [6.22, 1.2, 15.05], [4.15, 4.79, 15.05], [4.15, 2.39, 15.89], [2.07, 5.98, 15.89], [0.0, 2.39, 15.89], [-2.07, 5.98, 15.89], [4.15, 2.39, 18.43], [2.07, 5.98, 18.43], [0.0, 2.39, 18.43], [-2.07, 5.98, 18.43], [-2.07, 3.59, 19.28], [0.0, 0.0, 19.28], [2.07, 3.59, 19.28], [4.15, 0.0, 19.28], [-2.07, 3.59, 21.81], [0.0, 0.0, 21.81], [2.07, 3.59, 21.81], [4.15, 0.0, 21.81], [0.0, 4.79, 22.66], [2.07, 1.2, 22.66], [4.15, 4.79, 22.66], [6.22, 1.2, 22.66], [0.0, 4.79, 25.23], [2.07, 1.2, 25.19], [4.15, 4.79, 25.19], [6.22, 1.2, 25.19], [2.1, 6.0, 26.07], [4.15, 2.39, 25.98], [-2.09, 6.0, 26.07], [0.0, 2.37, 26.07], [2.26, 6.09, 28.61], [4.15, 2.4, 28.55], [-2.26, 6.1, 28.61], [0.01, 2.19, 28.62], [-1.94, 3.67, 28.8], [0.0, 7.04, 28.8], [1.95, 3.67, 28.8], [4.16, 2.42, 61.8], [6.23, 1.22, 60.6], [6.23, 1.21, 57.8], [4.15, 2.41, 56.6], [4.15, 0.01, 53.52], [4.15, 2.41, 52.31], [4.15, 2.41, 49.52], [4.15, 0.02, 48.32], [4.15, 2.41, 45.24], [6.23, 1.21, 44.04], [6.23, 1.21, 41.24], [4.15, 2.41, 40.04], [4.15, 0.01, 36.96], [4.15, 2.41, 35.78], [4.15, 2.41, 32.99], [4.15, 0.01, 31.83], [0.01, 2.42, 61.8], [2.09, 1.22, 60.6], [2.08, 1.21, 57.8], [0.01, 2.41, 56.6], [0.01, 0.01, 53.52], [0.01, 2.41, 52.31], [0.01, 2.41, 49.52], [0.01, 0.02, 48.32], [0.01, 2.41, 45.24], [2.08, 1.21, 44.04], [2.08, 1.21, 41.24], [0.01, 2.41, 40.04], [0.01, 0.01, 36.96], [0.01, 2.4, 35.76], [0.01, 2.34, 32.96], [0.01, 0.02, 31.67], [2.09, 6.01, 61.8], [4.16, 4.81, 60.6], [4.15, 4.8, 57.8], [2.08, 6.0, 56.6], [2.08, 3.6, 53.52], [2.08, 6.0, 52.31], [2.08, 6.0, 49.52], [2.08, 3.61, 48.32], [2.08, 6.0, 45.24], [4.15, 4.8, 44.04], [4.15, 4.8, 41.24], [2.08, 6.0, 40.04], [2.08, 3.6, 36.96], [2.08, 6.0, 35.76], [2.14, 6.03, 32.96], [2.08, 3.61, 31.83], [-2.06, 6.01, 61.8], [0.01, 4.81, 60.6], [0.01, 4.8, 57.8], [-2.06, 6.0, 56.6], [-2.07, 3.6, 53.52], [-2.07, 6.0, 52.31], [-2.06, 6.0, 49.52], [-2.06, 3.61, 48.32], [-2.06, 6.0, 45.24], [0.01, 4.8, 44.04], [0.01, 4.8, 41.24], [-2.06, 6.0, 40.04], [-2.07, 3.6, 36.96], [-2.07, 6.0, 35.76], [-2.13, 6.03, 32.97], [-2.06, 3.61, 31.83]], "largest_force_eV_per_A": 0.046}, "notes_on_the_results": {"warnings": ["CdS's bare levels, and so the dipole, are those of its partly filled plane, and may be far from a real surface's. So may the line-up, where the crystals hardly bond."]}, "run_times": ["structure search with the learned potential PET-MAD and D3 (120 atoms): 184 s on 16 vCPUs (Intel Xeon).", "r²SCAN+rVV10 potentials and edges of a bulk crystal in our DFT code, 2 runs (2 to 8 atoms): 7 to 13 s each on 16 vCPUs (AMD EPYC, Intel Xeon).", "HSE06 band edges of a bulk crystal in our DFT code, 2 runs (2 to 8 atoms): 7 to 10 s each on 16 vCPUs (AMD EPYC, Intel Xeon).", "r²SCAN+rVV10 relaxation of a slab in our DFT code, 5 runs (56 to 120 atoms): 23 to 613 s each on 16 vCPUs (AMD EPYC, Intel Xeon).", "r²SCAN+rVV10 single point of a slab in our DFT code, 5 runs (56 to 120 atoms): 62 to 383 s each on 16 vCPUs (AMD EPYC, Intel Xeon)."]}